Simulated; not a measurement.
{"formula": "Ba2Cm(BO3)2Cl", "space_group": "P2_1/m", "property": "magnetic ordering temperature, exchange couplings and magnons", "method": {"name": "r²SCAN fit to collinear orders' energies, with a classical Monte Carlo", "program": "The DFT code and UppASD 6.0.2", "known_error": "Our tests had too few crystals with such spins to give its error."}, "notes": ["The couplings are from the energies of collinear orders, with the relaxed crystal held. 14 runs were made, in cells of up to 48 atoms. The k-meshes have 12 to 24 points.", "The Curie–Weiss temperature is much rougher than an ordering temperature, and can have the wrong sign where couplings compete.", "With the same couplings, quantum spins S would have mean-field and Curie–Weiss temperatures (S + 1)/S times as large as these classical ones.", "The remaining notes are on the crystal's structure and ground state.", "Nearly all the compounds of Cm from which the hull is built are copies of like elements' compounds, so a missing competing phase is likelier than usual.", "The gap in r²SCAN is typically 20 to 30% too narrow, by our tests.", "With spin–orbit coupling a gap in r²SCAN is usually too narrow, so it needn't be nearer the real one than the gap without.", "r²SCAN can choose the wrong magnetic order, or give one to a crystal that really has none."], "caution": "Some of these results are doubtful; see the notes after them.", "structure": {"cell": {"a": 6.533, "b": 5.361, "c": 11.484, "beta": 95.65}, "sites": [["Ba", "2e", 0.0958, 0.25, 0.2118], ["Ba", "2e", 0.3396, 0.25, 0.5718], ["Cm", "2e", 0.3455, 0.25, 0.9093], ["B", "2e", 0.6263, 0.25, 0.2814], ["B", "2e", 0.7898, 0.25, 0.9215], ["O", "2e", 0.4741, 0.25, 0.3556], ["O", "2e", 0.9876, 0.25, 0.8968], ["O", "4f", 0.2868, 0.5304, 0.7538], ["O", "4f", 0.3199, 0.5305, 0.0694], ["Cl", "2e", 0.8484, 0.25, 0.5829]], "relaxed_in": "r²SCAN", "starting_structure": "a guess, made by putting other elements into another crystal's structure, with its cell estimated from like compounds, by learned potentials and a fit to DFT's volumes"}, "values": {"neel_temperature_K": null}, "ground_state": {"method": "r²SCAN", "program": "dft", "energy_above_hull_meV_per_atom": 0, "magnetic_order": "antiferromagnetic"}, "notes_on_the_results": {"notes": ["Because of the f moments of Cm, none of the figures below is given as a value.", "They are fitted to E = −Σ J e·e over pairs of unit vectors, so a positive J favours parallel spins. There are 5 couplings, out to 10.2 Å, which take in those of longer bonds. Of the couplings, 1 is too small to tell from none, and taken as none. The fit misses the energies by 0.00 meV per spin, where those energies span 6.1 meV per spin. The spins are Cm 7.0 μB, by the orders' net moments. Spin–orbit coupling is left out, and the functional describes the f moments of Cm badly, so what follows may be far from the truth.", "The chief couplings in meV, each with the first atom's number of such neighbours and how their spins lie: Cm–Cm −2.83 (2 at 3.84 Å, opposed), −0.34 (2 at 5.36 Å, parallel), −0.22 (2 at 5.81 Å, opposed), −0.03 (2 at 6.53 Å, parallel).", "All of one atom's couplings add up to: Cm +5.36 meV. In such a sum each counts as positive where it favours this order. In the model, parallel spins lie 6.1 meV per spin above this order, with the structure held.", "In the model this order is stable against every small turn, so no spiral, canting or other order lies lower.", "In a classical Monte Carlo (UppASD) it orders at 4.0 K, against 21 K in mean field. In one direction its order has next to no stiffness, since its layers or chains are hardly coupled or since couplings cancel, and a lone layer or chain of such spins never quite orders. So the Monte Carlo's figure is only an estimate: the temperature at which the order spreads across the finite sample that was simulated, or across one of its layers. Whether and where the real crystal orders would depend on its anisotropy and on quantum fluctuations, which are left out. The Curie–Weiss temperature is −26 K for these classical spins.", "Magnons, by UppASD's linear spin-wave theory without anisotropy: their band is 1.4 meV wide, and long waves travel at 0.53 km/s in the fastest direction. The long waves' speed in the slowest direction couldn't be settled."]}, "run_times": {"this_property": ["r²SCAN single point, 2 runs (24 atoms, 24 k-points, spin-polarised): 85 s to 2.1 min each on 4 vCPUs (Intel Xeon).", "r²SCAN single point, 12 runs (48 atoms, spin-polarised): from 38 s (16 k-points) to 1.9 min (18 k-points) on 16 vCPUs, summing to 12 min.", "UppASD, classical Heisenberg Monte Carlo temperature scan with the model's ground state and spin waves (2 spins and 8 couplings per cell, supercells of some thousands of spins): 22 s on 16 vCPUs (AMD EPYC).", "Together these used 3.6 vCPU-hours."]}}